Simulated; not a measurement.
{"subject": "Segregation of Sn to the Σ11 (113)[1-10] symmetric tilt boundary of Mo (bcc)", "series": ["Guests at the Σ11 (113)[1-10] symmetric tilt boundary of Mo (bcc), in which the guest changes", "Sn at the grain boundaries of Mo (bcc), in which the boundary changes", "Sn at the Σ11 (113)[1-10] symmetric tilt boundary of bcc metals, in which the host changes"], "method": "Plane-wave PAW r²SCAN, at a cutoff of 450 eV, with no spin–orbit coupling, zero-point energy or entropy. The periodic cell has 168 sites and one guest for every 0.99 nm² of the boundary, 10.0 Å from its images. Its size is fixed, and its second boundary, whose atoms are held, is 13.6 Å away. The learned potential PET-MAD proposed forms at the boundary from 31 starts. r²SCAN relaxed 7 of those forms, mostly the likeliest to be lowest. The perfect crystal, in a cell of 128 sites, was searched likewise. The starts had the guest both on sites and in holes, and an atom that it replaces goes to the perfect crystal. A guest beside a vacancy wasn't tried, and a large one may lie lower there. Relaxations ran to 0.015 eV/Å, looser than the program's default, on 4 k-points with a Gaussian smearing of 0.25 eV. Each energy is a single point on 22 k-points, at a smearing of 0.15 eV, with a search for lower electronic states, extrapolated to no smearing. In those the program solves a few k-points and interpolates to the rest, which isn't its default, and the search's trials take a coarser mesh. The other cells' meshes are about as dense. The other methods are such single points on r²SCAN's lowest structures, scaled to their own volume of Mo: PBEsol (300 eV, lengths × 0.9932) and RPBE (300 eV, lengths × 1.008). Neighbours are an element's atoms up to 1.25 times as far as its nearest. A segregation energy is a form's energy less that of the guest's lowest form in the perfect crystal, so a negative one means that the boundary binds it. Whether the guest would dissolve or precipitate isn't tested.", "known_errors": "In our tests on 14 cases in metals, twice the area moved the lowest segregation energy by 0.04 eV on average (6% of the mean size, and at most 0.20 eV), and the change in the work of separation by 0.05 eV on average (5% of the mean size, and at most 0.39 eV). Harder searches on other potentials found a form over 0.05 eV lower, in the bulk or at the boundary, in none of 40 random cases, and on the faces in 1 of 40.", "lab_check": "This sort missed its lab check, of segregation energies in metals. Differences between guests' enthalpies in one metal were off by 0.43 eV, or 139% of their measured size. The median of three of our higher-energy boundaries stood for a polycrystal. Ours is the lowest site's energy at 0 K, while a measurement is made hot, and averages over many sites.", "clean_boundary": {"method": "r²SCAN", "crystal": "bcc", "sigma": 11, "disorientation_deg": 50.48, "energy_J_m2": 2.032, "excess_volume_A": 0.28, "work_of_separation_J_m2": 4.6, "roomiest_hole_radius_A": 2.22, "roomiest_hole_radius_in_the_bulk_A": 1.76, "repeat_in_coincidence_cells": 1, "found_by": "A search of 5,109 trials on interatomic potentials, ranked by the learned PET-MAD, varied the grains' slide, the boundary's number of atoms and its repeat, at the crystal's composition. r²SCAN relaxed the lowest candidates, and this is the lowest of those that ended soundly, or the simplest that ties with it."}, "in_the_perfect_crystal": [{"form": "in place of Mo", "r²SCAN": {"site_without_the_guest": {"neighbours": "14 Mo at a mean 2.91 Å", "Voronoi_volume_A3": 15.6}, "guest_to_neighbours_A": {"Mo": [2.8, 2.8, 2.8, 2.8, 2.8, 2.8, 2.8, 2.8, 3.14, 3.14, 3.14, 3.14, 3.14, 3.14]}, "guest_Voronoi_volume_A3": 16.5, "largest_move_of_the_host_A": 0.07, "guest_Bader_charge_e": -0.22}}], "at_the_boundary": [{"form": "in place of Mo, 0.4 Å from the plane (the roomiest site)", "such_places_per_nm2": 3.04, "r²SCAN": {"site_without_the_guest": {"neighbours": "10 Mo at a mean 3.01 Å", "Voronoi_volume_A3": 19.8}, "guest_to_neighbours_A": {"Mo": [2.8, 3.03, 3.03, 3.06, 3.1, 3.15, 3.19, 3.19, 3.2, 3.2, 3.21, 3.25, 3.26, 3.3, 3.3]}, "guest_Voronoi_volume_A3": 20.7, "largest_move_of_the_host_A": 0.17, "guest_Bader_charge_e": -0.06, "segregation_energy_eV": -1.29}}, {"form": "in place of Mo, 2.7 Å from the plane", "such_places_per_nm2": 3.04, "r²SCAN": {"site_without_the_guest": {"neighbours": "14 Mo at a mean 2.96 Å", "Voronoi_volume_A3": 16.7}, "guest_to_neighbours_A": {"Mo": [2.79, 2.79, 2.8, 2.8, 2.93, 2.93, 2.93, 2.93, 3.06, 3.11, 3.28, 3.28, 3.31, 3.41]}, "guest_Voronoi_volume_A3": 18.0, "largest_move_of_the_host_A": 0.21, "guest_Bader_charge_e": -0.21, "segregation_energy_eV": -0.57}}, {"form": "in place of Mo, 3.1 Å from the plane", "such_places_per_nm2": 3.04, "r²SCAN": {"site_without_the_guest": {"neighbours": "14 Mo at a mean 2.93 Å", "Voronoi_volume_A3": 16.0}, "guest_to_neighbours_A": {"Mo": [2.79, 2.79, 2.79, 2.79, 2.92, 2.92, 2.94, 2.94, 3.07, 3.09, 3.29, 3.29, 3.33, 3.39]}, "guest_Voronoi_volume_A3": 18.0, "largest_move_of_the_host_A": 0.67, "guest_Bader_charge_e": -0.2, "segregation_energy_eV": -0.53}}, {"form": "in place of Mo, 2.3 Å from the plane", "such_places_per_nm2": 3.04, "r²SCAN": {"site_without_the_guest": {"neighbours": "11 Mo at a mean 2.85 Å", "Voronoi_volume_A3": 16.0}, "guest_to_neighbours_A": {"Mo": [2.61, 2.74, 2.75, 2.86, 2.86, 2.98, 3.02, 3.03, 3.18, 3.18]}, "guest_Voronoi_volume_A3": 18.3, "largest_move_of_the_host_A": 0.57, "guest_Bader_charge_e": -0.25, "segregation_energy_eV": -0.46}}, {"form": "in place of Mo, 1.3 Å from the plane", "such_places_per_nm2": 3.04, "r²SCAN": {"site_without_the_guest": {"neighbours": "11 Mo at a mean 2.89 Å", "Voronoi_volume_A3": 17.1}, "guest_to_neighbours_A": {"Mo": [2.74, 2.85, 2.85, 2.85, 2.85, 2.88, 2.88, 3.0, 3.25, 3.25, 3.35, 3.35, 3.35]}, "guest_Voronoi_volume_A3": 18.6, "largest_move_of_the_host_A": 0.15, "guest_Bader_charge_e": -0.29, "segregation_energy_eV": -0.44}}, {"form": "in place of Mo, 0.2 Å from the plane (the tightest site)", "such_places_per_nm2": 3.04, "r²SCAN": {"site_without_the_guest": {"neighbours": "11 Mo at a mean 2.77 Å", "Voronoi_volume_A3": 15.1}, "guest_to_neighbours_A": {"Mo": [2.61, 2.63, 2.74, 2.74, 2.75, 2.75, 2.84, 2.94, 2.96, 2.99, 2.99]}, "guest_Voronoi_volume_A3": 16.1, "largest_move_of_the_host_A": 0.12, "guest_Bader_charge_e": -0.41, "segregation_energy_eV": -0.3}}], "lowest_form": {"segregation_energy_eV": {"r²SCAN": -1.29, "PBEsol": -1.27, "RPBE": -1.27}, "agreement": "The methods agree on the sign. In r²SCAN, PBEsol and RPBE the boundary binds the guest. They span 0.02 eV, or 2% of the largest."}, "cohesion": {"method": "The cell is parted at the weakest cut that was found for the clean boundary (others may be as weak) by 13 Å of vacuum, with a dipole correction, and relaxed. The change in the work of separation is the guest's energy on the faces less that in its lowest form at the boundary (Rice and Wang's measure), so a positive one strengthens it and a negative one embrittles it. This is ideal brittle parting, with no plasticity, and it matters only as far as the guest gathers there. r²SCAN relaxed 3 of the potential's forms on the faces. Some places that would also draw an added Mo atom out of the perfect crystal aren't counted for an added guest.", "lab_check": "This sort passed its lab check, of the sign of a guest's effect on cohesion in metals. Most of those measurements are loose, and the size of the change is unchecked.", "with_the_guest_in_its_lowest_form_on_or_just_under_either_face": {"form": "in place of Mo, 0.3 Å beyond the outermost plane of a face", "r²SCAN": {"site_without_the_guest": {"neighbours": "5 Mo at a mean 2.65 Å"}, "guest_off_that_site_A": 0.35, "guest_to_neighbours_A": {"Mo": [2.82, 2.87, 2.87, 2.92, 3.14, 3.15, 3.24]}, "largest_move_of_the_host_A": 0.13, "guest_Bader_charge_e": -0.36, "change_in_work_function_eV": 0.1, "segregation_energy_eV": -2.83}, "change_in_work_of_separation_eV_per_guest": {"r²SCAN": -1.54, "PBEsol": -1.49, "RPBE": -1.44}, "at_this_coverage": {"r²SCAN": {"J_m2": -0.25, "percent_of_the_clean_work": -5.4}}, "agreement": "The methods agree on the sign. In r²SCAN, PBEsol and RPBE it lowers the work of separation of the boundary. They span 0.10 eV, or 6% of the largest."}, "with_the_guest_left_where_that_cut_finds_it": {"form": "in place of Mo, 0.3 Å beneath the outermost plane of a face, though open to the vacuum", "r²SCAN": {"site_without_the_guest": {"neighbours": "8 Mo at a mean 2.83 Å"}, "guest_off_that_site_A": 0.52, "guest_to_neighbours_A": {"Mo": [2.82, 2.93, 2.98, 2.98, 3.02, 3.1, 3.1, 3.22, 3.22]}, "largest_move_of_the_host_A": 0.13, "guest_Bader_charge_e": -0.28, "change_in_work_function_eV": -0.02, "segregation_energy_eV": -2.45}, "change_in_work_of_separation_eV_per_guest": {"r²SCAN": -1.16, "PBEsol": -1.12, "RPBE": -1.09}, "at_this_coverage": {"r²SCAN": {"J_m2": -0.19, "percent_of_the_clean_work": -4.1}}, "agreement": "The methods agree on the sign. In r²SCAN, PBEsol and RPBE it lowers the work of this parting, which isn't the easiest. They span 0.07 eV, or 6% of the largest."}}, "structure": {"about": "The lowest form at the boundary, relaxed in r²SCAN, in Å, from the guest outwards. The boundary is normal to z.", "cell": [[6.684, 7.389, 0.0], [-6.684, 7.389, 0.0], [0.0, 0.0, 27.151]], "atoms": "Sn 0.00 0.00 0.00; Mo 0.00 -2.80 0.02; Mo -2.25 2.02 0.00; Mo 2.25 2.02 0.00; Mo 0.00 2.76 1.32; Mo 0.00 2.82 -1.30; Mo 0.00 -1.22 -2.90; Mo 2.24 0.68 2.16; Mo -2.24 0.68 2.16; Mo 0.00 -1.28 2.93; Mo 2.25 0.73 -2.16; Mo -2.25 0.73 -2.16; Mo 2.23 -1.88 -1.44; Mo -2.23 -1.88 -1.44; Mo 2.22 -1.93 1.49; Mo -2.22 -1.93 1.49; Mo 0.00 1.38 3.52; Mo 0.00 1.45 -3.50; Mo 4.44 -0.01 0.17; Mo -4.44 -0.01 0.17; Mo 0.00 -3.88 -2.57; Mo 0.00 -3.95 2.59; Mo 2.23 3.48 2.59; Mo -2.23 3.48 2.59; Mo 2.23 3.54 -2.57; Mo -2.23 3.54 -2.57; Mo 2.23 -0.55 -4.40; Mo -2.23 -0.55 -4.40; Mo 2.23 -0.62 4.42; Mo -2.23 -0.62 4.42; Mo 2.23 4.76 0.02; Mo -2.23 4.76 0.02; Mo 2.23 -4.61 -1.29; Mo -2.23 -4.61 -1.29; Mo -2.23 -4.65 1.30; Mo 2.23 -4.65 1.30; Mo 4.46 -1.21 -2.86; Mo -4.46 -1.21 -2.86; Mo 0.00 -5.47 -0.01; Mo 4.46 -1.28 2.91; Mo -4.46 -1.28 2.91; Mo 2.23 -3.18 -3.94; Mo -2.23 -3.18 -3.94; Mo 2.23 -3.25 3.97; Mo -2.23 -3.25 3.97; Mo 0.00 5.45 1.48; Mo 0.00 5.52 -1.43; Mo 0.00 4.13 3.98; Mo 0.00 4.21 -3.95; Mo 2.23 2.09 4.93; Mo -2.23 2.09 4.92; Mo 2.23 2.17 -4.91; Mo -2.23 2.17 -4.91; Mo 4.44 1.38 3.50; Mo -4.45 1.38 3.50; Mo 0.00 0.13 -5.83; Mo 4.45 1.46 -3.50; Mo 0.00 0.05 5.85; Mo -4.45 1.46 -3.50; Mo 0.00 -2.54 -5.36; Mo 0.00 -2.62 5.38; Mo 0.00 2.74 6.32; Mo 0.00 2.82 -6.30; Mo 0.00 -6.67 -2.17; Mo 0.00 -6.72 2.15; Mo 0.00 -5.22 -4.91; Mo 0.00 -5.30 4.92; Mo 4.45 0.12 -5.82; Mo -4.46 0.12 -5.82; Mo 4.45 0.04 5.84; Mo -4.46 0.04 5.84; Mo 2.23 -1.88 -6.78; Mo -2.23 -1.88 -6.78; Mo 2.23 -1.96 6.81; Mo -2.23 -1.96 6.81; Mo 2.23 4.77 5.39; Mo -2.23 4.77 5.39; Mo 2.23 4.85 -5.36; Mo -2.23 4.85 -5.36; Mo 2.23 0.81 -7.27; Mo -2.23 0.81 -7.27; Mo 2.23 0.73 7.29; Mo -2.23 0.73 7.29; Mo 0.00 6.77 4.41; Mo 2.22 -4.56 -6.30; Mo -2.23 -4.56 -6.30; Mo 0.00 6.84 -4.40; Mo 2.22 -4.65 6.32; Mo -2.23 -4.65 6.32; Mo 0.00 -1.21 -8.20; Mo 0.00 -1.30 8.22; Mo 0.00 -3.88 -7.76; Mo 0.00 5.43 6.81; Mo 0.00 -3.96 7.78; Mo 0.00 5.51 -6.78; Mo 2.23 3.43 7.77; Mo -2.23 3.43 7.77; Mo 0.00 1.37 8.69; Mo 2.22 3.51 -7.75; Mo -2.23 3.51 -7.75; Mo 0.00 1.47 -8.68; Mo 4.45 -1.21 -8.20; Mo -4.46 -1.21 -8.20; Mo 4.45 -1.30 8.23; Mo -4.46 -1.30 8.23; Mo 0.00 -6.58 -7.27; Mo 4.45 1.38 8.68; Mo -4.46 1.37 8.68; Mo 4.45 1.47 -8.68; Mo -4.46 1.47 -8.68; Mo 2.22 -0.57 -9.60; Mo -2.23 -0.57 -9.60; Mo 0.00 -6.67 7.29; Mo 2.22 -0.67 9.64; Mo -2.23 -0.67 9.64; Mo 2.23 -3.21 -9.18; Mo -2.23 -3.21 -9.18; Mo 2.23 -3.30 9.19; Mo -2.23 -3.30 9.19; Mo 0.00 4.09 9.19; Mo 0.00 4.18 -9.18; Mo 2.22 2.08 10.09; Mo -2.23 2.08 10.09; Mo 2.22 2.17 -10.09; Mo -2.23 2.18 -10.09; Mo 0.00 -2.54 -10.66; Mo 0.00 0.10 -11.00; Mo 0.00 0.01 11.02; Mo 0.00 -2.64 10.73; Mo 0.00 -5.21 -10.09; Mo 0.00 -5.31 10.09; Mo 0.00 6.72 9.64; Mo 0.00 2.81 11.43; Mo 0.00 6.82 -9.60; Mo 0.00 2.90 -11.46; Mo 4.45 0.10 -11.00; Mo -4.46 0.10 -11.00; Mo 4.45 0.01 11.02; Mo -4.46 0.01 11.02; Mo 2.22 4.85 -10.66; Mo -2.23 4.85 -10.66; Mo 2.22 4.75 10.73; Mo -2.23 4.75 10.73; Mo 2.22 -1.90 -12.08; Mo -2.23 -1.90 -12.08; Mo 2.22 0.81 -12.28; Mo -2.23 0.81 -12.28; Mo 2.22 -4.49 -11.46; Mo 2.22 -1.99 12.15; Mo -2.23 -4.49 -11.46; Mo 2.22 0.74 12.29; Mo -2.23 -1.99 12.15; Mo 2.22 -4.58 11.43; Mo -2.23 0.74 12.29; Mo -2.23 -4.58 11.43; Mo 0.00 5.49 -12.08; Mo 0.00 5.40 12.15; Mo 0.00 -1.23 -13.54; Mo 0.00 1.55 13.56; Mo 0.00 -3.87 -13.34; Mo 0.00 -6.58 -12.28; Mo 2.22 3.52 -13.34; Mo 0.00 -6.65 12.29; Mo -2.23 3.52 -13.34; Mo 4.45 -1.23 -13.54; Mo -4.46 -1.23 -13.54; Mo 4.45 1.55 13.56; Mo -4.46 1.55 13.56"}, "run_times": ["relaxations with the learned potential PET-MAD, which propose the guest's sites, 3 runs (128 to 168 atoms): 94 to 165 s each on 16 vCPUs (AMD EPYC, Intel Xeon).", "r²SCAN relaxation, 4 runs (128 to 129 atoms): 177 to 552 s each on 8 vCPUs (AMD EPYC, Intel Xeon).", "r²SCAN single point, with a search for lower electronic states, in the DFT code, 8 runs (128 to 168 atoms): 340 to 2,483 s each on 16 vCPUs (AMD EPYC, AMD EPYC 9755, Intel Xeon).", "r²SCAN single point, with a search for lower electronic states, in the DFT code, 3 runs (128 to 168 atoms): 39 to 131 s each on one H100.", "PBEsol stresses of the perfect crystal, for its lattice, in the DFT code (1 atoms): 5 s on 16 vCPUs (AMD EPYC).", "PBEsol single point, with a search for lower electronic states, in the DFT code, 3 runs (128 to 168 atoms): 22 to 42 s each on one H200.", "PBEsol single point, with a search for lower electronic states, in the DFT code, 4 runs (128 to 168 atoms): 144 to 876 s each on 16 vCPUs (AMD EPYC).", "RPBE stresses of the perfect crystal, for its lattice, in the DFT code (1 atoms): 4 s on 16 vCPUs (AMD EPYC).", "RPBE single point, with a search for lower electronic states, in the DFT code, 3 runs (128 to 168 atoms): 15 to 32 s each on one H200.", "RPBE single point, with a search for lower electronic states, in the DFT code, 4 runs (128 to 168 atoms): 100 to 1,740 s each on 16 vCPUs (AMD EPYC, Intel Xeon, Intel Xeon 6975P-C).", "r²SCAN relaxation, 12 runs (168 atoms): 295 to 1,215 s each on 16 vCPUs (AMD EPYC, Intel Xeon).", "r²SCAN relaxation (168 atoms): 22 s on one H200.", "r²SCAN relaxation, 3 runs (168 atoms): 21 to 22 s each on one H100.", "r²SCAN single point, with a search for lower electronic states, in the DFT code (168 atoms): 97 s on one H200."]}